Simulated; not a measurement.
{"formula": "K2HgF5", "space_group": "C2/c", "property": "band gap", "method": {"name": "HSE06, without phonons or spin–orbit coupling, but for the values that name the coupling", "program": "dft", "known_error": "We have no test on such magnets, and in our tests on 44 magnetic insulators of 3d metals HSE06 missed the measured gap by 0.7 eV on average."}, "notes": ["Whether the gap is direct is judged in the zone of the magnetic cell, which is twice as large as the crystal's primitive cell and folds its bands.", "That is with the moments along c, and is only an estimate, since a magnet's band edges may be other states in the two methods.", "The remaining notes are on the crystal's structure and ground state.", "r²SCAN can choose the wrong magnetic order, or give one to a crystal that really has none."], "caution": "The crystal's structure or ground state is in some doubt; see the notes after the results.", "values": {"band_gap_eV": 1.55, "gap_type": "direct", "least_direct_gap_eV": 1.55, "band_gap_with_spin_orbit_eV": 1.57, "sizes_of_the_largest_moments_within_atomic_spheres_μB": {"Hg": 0.36, "F": 0.17}}, "structure": {"cell": {"a": 12.239, "b": 5.912, "c": 8.721, "beta": 110.26}, "sites": [["K", "8f", 0.1663, 0.4607, 0.3338], ["Hg", "4a", 0, 0, 0], ["F", "4e", 0, 0.1577, 0.25], ["F", "8f", 0.13, 0.249, 0.5964], ["F", "8f", 0.1364, 0.2246, 0.034]], "relaxed_in": "r²SCAN", "starting_structure": "a guess, made by putting other elements into another crystal's structure, and relaxing or resizing it with learned potentials"}, "ground_state": {"method": "r²SCAN", "program": "dft", "energy_above_hull_meV_per_atom": 0, "band_gap_eV": 0.41, "band_gap_with_spin_orbit_eV": 0.42, "magnetic_order": "antiferromagnetic"}, "notes_on_the_results": {"notes": ["The gap with spin–orbit coupling is HSE06's, plus the 0.02 eV that the coupling adds to the gap in r²SCAN on this structure.", "The coupling changes the ground state's gap by at most a third, and on average narrows its direct gaps by under a third of the least one, so the bands are taken not to be inverted by it.", "The remaining notes are on the crystal's structure and ground state.", "Learned potentials relaxed some other structures of this formula and put them higher, and DFT didn't calculate them, so one may still be lower.", "The ground state's band edges weren't searched for again with spin–orbit coupling, so its gap with that may be too wide."]}, "run_times": {"this_property": ["HSE06 single point with band energies (32 atoms, 12 k-points, bands at 6 k-points, spin-polarised): 45 s on 16 vCPUs (AMD EPYC)."]}}